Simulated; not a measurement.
{"property": "segregation of a dopant, solute or vacancy to a planar fault", "host": "SiC", "host_structure": "zinc-blende", "fault": "coherent twin boundary on (1 1 1)", "guest": "Se on a site of Si, neutral", "series": ["Guests on sites of Si at the coherent twin boundary on (1 1 1) in zinc-blende SiC"], "definition": "A segregation energy is that of the cell with the guest at a site, less that with it at the reference, 8.5 Å from the fault's middle. A negative one means that the fault binds the guest. The twin is a rotated one, which keeps the crystal's polarity. The record is for this charge alone, which needn't be the stable one.", "method": "r²SCAN, with plane waves and PAW, in a fixed periodic cell of 336 sites, in which the faults lie 18 Å apart and the guest 10.7 Å from its images. The learned potential PET-MAD, which knows no charge, relaxed 24 starts, with the guest or its neighbours pushed off each site. r²SCAN relaxed every atom, from each ideal site, and from six pushes of the guest or a neighbour, shaken and without symmetry. The plane waves faded out smoothly about a cutoff of 450 eV, with Gaussian smearing of 0.01 eV, and energies are taken to zero width. The k-mesh was 2×2×1, shifted off Γ. The DFT code's search for lower electronic states ran on each final structure, and included magnetic ones. HSE06 and PBEsol repeated the main sites as single points on r²SCAN's structures, at 390 and 390 eV. The structures were scaled by 1.000 for PBEsol, which brings the pure host to that functional's own volume. There is no spin–orbit coupling, and no vibration or temperature. Neighbours are listed out to 2.30 Å, or to 1.22 times the nearest one's distance if that is more.", "known_errors": "No segregation energy has been checked against a measurement. Wider or longer cells moved ten guests' energies by 0.003 eV (3%) on average, and at most by 0.019. A search with about three times the starts, and harder shakes, changed one of 32 cases drawn at random by over 0.01 eV: an interstitial H, by 0.08. None of those guests had a lone pair.", "doubts": ["Some of these results are doubtful; see the notes after them."], "segregation_energy_on_the_site_nearest_the_fault's_middle_eV": {"r2SCAN": 0.173, "HSE06": 0.173, "PBEsol": 0.214}, "agreement": "The methods agree on the sign. They span 0.041, or 22% of their mean size.", "lowest_site_near_the_fault": {"height_ang": 1.57, "segregation_energy_eV": {"r2SCAN": -0.112, "HSE06": -0.124, "PBEsol": -0.123}}, "sites": [{"height_ang": -0.95, "segregation_energy_eV": {"r2SCAN": 0.173, "HSE06": 0.173, "PBEsol": 0.214}, "r2SCAN": {"without_the_guest": {"stacking": "hexagonal", "neighbours_ang": "3 C at 1.888, 1 C at 1.893", "bader_charge_e": 2.88}, "neighbours_ang": "3 C at 1.960", "move_off_the_site_ang": 0.52, "bader_charge_e": 0.44, "gap_on_a_mesh_that_misses_the_band_edges_eV": 0.82}}, {"height_ang": 1.57, "segregation_energy_eV": {"r2SCAN": -0.112, "HSE06": -0.124, "PBEsol": -0.123}, "r2SCAN": {"without_the_guest": {"stacking": "cubic", "neighbours_ang": "4 C at 1.885", "bader_charge_e": 2.9}, "neighbours_ang": "3 C at 1.981", "move_off_the_site_ang": 0.07, "bader_charge_e": 0.68, "gap_on_a_mesh_that_misses_the_band_edges_eV": 0.37}}, {"height_ang": -3.47, "segregation_energy_eV": {"r2SCAN": 0.019}, "r2SCAN": {"without_the_guest": {"stacking": "cubic", "neighbours_ang": "4 C at 1.886", "bader_charge_e": 2.89}, "neighbours_ang": "3 C at 1.946", "move_off_the_site_ang": 0.5, "bader_charge_e": 0.44, "gap_on_a_mesh_that_misses_the_band_edges_eV": 0.88}}, {"height_ang": 4.09, "segregation_energy_eV": {"r2SCAN": 0.052}, "r2SCAN": {"without_the_guest": {"stacking": "cubic", "neighbours_ang": "4 C at 1.886", "bader_charge_e": 2.89}, "neighbours_ang": "3 C at 1.950", "move_off_the_site_ang": 0.5, "bader_charge_e": 0.45, "gap_on_a_mesh_that_misses_the_band_edges_eV": 0.79}}, {"height_ang": 6.6, "segregation_energy_eV": {"r2SCAN": 0.008}, "r2SCAN": {"without_the_guest": {"stacking": "cubic", "neighbours_ang": "4 C at 1.886", "bader_charge_e": 2.89}, "neighbours_ang": "3 C at 1.952", "move_off_the_site_ang": 0.48, "bader_charge_e": 0.46, "gap_on_a_mesh_that_misses_the_band_edges_eV": 0.78}}, {"height_ang": -8.5, "role": "the reference", "stands_at_eV": 0.0, "r2SCAN": {"without_the_guest": {"stacking": "cubic", "neighbours_ang": "4 C at 1.886", "bader_charge_e": 2.89}, "neighbours_ang": "3 C at 1.953", "move_off_the_site_ang": 0.47, "bader_charge_e": 0.46, "gap_on_a_mesh_that_misses_the_band_edges_eV": 0.8}}], "change_in_the_fault's_energy_for_each_percent_of_those_sites_mJ_per_m2": {"about": "It's an estimate for dilute guests spread at random, with no segregation. One part sums the energies on the 4 atomic planes of Si nearest the fault, and is uncertain by about 0.6, from the reference alone. The other is from the fault's own stress, as each per cent changes the lattice by +0.091%, taken as alike along all axes.", "r2SCAN": 3.1, "its_parts": {"from_the_sites": 2.6, "from_the_lattice": 0.5}}, "relaxation_volume_at_the_reference_from_the_cell's_pressure_r2SCAN_ang3": 5.7, "clean_fault_r2SCAN": {"energy_mJ_per_m2": -2.4, "expansion_along_the_normal_ang": 0.007, "volume_for_each_site_ang3": 10.34}, "perfect_crystal_r2SCAN": {"space_group": "F-43m (216)", "unstrained_cell_to_which_the_indices_refer": {"a_ang": 4.356, "b_ang": 4.356, "c_ang": 4.356, "alpha": 90.0, "beta": 90.0, "gamma": 90.0}, "bulk_modulus_at_fixed_shape_and_sites_GPa": 227, "unstrained_gap_eV": 1.72}, "structures_r2SCAN": {"about": "The atoms are those nearest the guest, in Å from it, with z along the fault's normal.", "cell_ang": [[9.241, -5.336, 0.0], [0.0, 10.671, 0.0], [0.0, 0.0, 35.227]], "at_a_height_of_-0.95_ang": ["Se 0.000 0.000 0.000", "C 1.693 0.978 -0.140", "C 0.000 -1.955 -0.140", "C -1.693 0.978 -0.140", "C 0.000 0.000 2.477", "Si 1.545 0.892 -2.040", "Si 0.000 -1.784 -2.040", "Si -1.545 0.892 -2.040", "Si 1.556 2.711 0.548", "Si 3.126 -0.008 0.548", "Si -1.570 -2.703 0.548", "Si 1.570 -2.703 0.548", "Si -3.125 -0.008 0.548", "Si -1.556 2.711 0.548", "C -1.553 -0.897 -2.637", "C 1.553 -0.897 -2.637", "C 0.000 1.794 -2.637"], "at_the_reference": ["Se 0.000 0.000 0.000", "C 0.414 -1.703 -0.858", "C -1.268 1.210 -0.859", "C 0.417 0.241 1.895", "C 1.977 1.141 -0.809", "Si -1.181 -0.682 2.375", "Si -1.183 -2.466 -0.149", "Si -2.727 0.208 -0.149", "Si 1.974 -2.471 -0.161", "Si -1.153 2.945 -0.161", "Si 1.977 -0.673 2.387", "Si 0.406 2.048 2.387", "Si 0.403 -1.566 -2.730", "Si -1.154 1.132 -2.730", "C -2.702 -1.560 -0.799", "C -1.149 -2.456 1.739", "C -2.701 0.233 1.739", "Si 1.928 2.879 -0.164", "Si 3.457 0.230 -0.164", "Si 1.929 1.114 -2.666"]}, "notes_on_the_results": {"doubts": ["The lowest form found isn't the same at every site, so a lower one may have been missed at some."]}, "run_times": ["r²SCAN relaxation of the perfect crystal, in the DFT code (2 atoms): 8 s on 8 vCPUs (AMD EPYC).", "r²SCAN relaxation of a fault, with single points of it and of the perfect crystal, in the DFT code (28 atoms): 40 s on 16 vCPUs (AMD EPYC).", "a search of a guest's sites and forms on the learned potential PET-MAD (336 atoms): 226 s on 16 vCPUs (AMD EPYC).", "r²SCAN runs of the wide cell without a guest, in the DFT code, 2 runs (336 atoms): 36 to 84 s each on 16 vCPUs (AMD EPYC, AMD EPYC 9755).", "r²SCAN relaxation and single point of a guest at one site, in the DFT code, 42 runs (336 atoms): 446 to 5,800 s each on 16 vCPUs (AMD EPYC, Intel Xeon).", "HSE06 single points on r²SCAN's structures, in the DFT code (336 atoms): 62 s on one H100.", "PBEsol search for the perfect crystal's volume, in the DFT code (2 atoms): 3 s on 8 vCPUs (AMD EPYC).", "PBEsol single points on r²SCAN's structures, in the DFT code, 3 runs (336 atoms): 344 to 561 s each on 16 vCPUs (Intel Xeon 6975P-C)."]}